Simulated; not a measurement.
{"series": "Adsorption of the methylsilanes on Ge(100)-(2×1), with one Cl on each dimer atom", "what_changes": "the number of methyl groups", "about": "These values are gathered from the members' own records, and the series may have further members that aren't given here. A pair of members is compared in the methods that have both. The methods disagree on it if two put it in opposite orders, each by more than any stated margin, and it's otherwise too close to tell if one is within that margin. Signs are counted likewise. A percentage is null where the mean size is within the margin. Agreement between methods doesn't show that they're right.", "quantities": [{"quantity": "adsorption energy, in eV", "methods_and_checks": ["Plane-wave PAW DFT, with one adsorbate in a periodic slab's cell. A learned potential proposed the poses, r²SCAN+rVV10 relaxed the best, and the other functionals took its lowest structure, which they relaxed again on metals and left as it was elsewhere, so another form may be lower in them. Each value is for the lowest structure found in which the adsorbate stays whole, counted from the clean slab and the free adsorbate, and is negative for binding. A member that reacted in every start, or in effect in its lowest structure, is missing. Reactions weren't searched for and no barrier was calculated, so a member with no remark on a lower product may be only metastable too. Members can also differ in their cell, as each one's coverage shows, and unlike surfaces in their slab's thickness and in how fully they're ended."], "members": [{"member": "SiH4", "note": "0.8 per nm²; no bond to the surface; its class is unchecked against measurements", "r²SCAN+rVV10": -0.13, "rev-vdW-DF2": -0.12, "RPBE-D3": -0.13, "HSE06-D3": -0.18, "ωB97M-V": -0.15}, {"member": "SiHMe3", "note": "0.8 per nm²; no bond to the surface; its class is unchecked against measurements", "r²SCAN+rVV10": -0.27, "rev-vdW-DF2": -0.24, "RPBE-D3": -0.27, "HSE06-D3": -0.31, "ωB97M-V": -0.29}, {"member": "SiMe4", "note": "0.8 per nm²; no bond to the surface; its class is unchecked against measurements", "r²SCAN+rVV10": -0.28, "rev-vdW-DF2": -0.25, "RPBE-D3": -0.28, "HSE06-D3": -0.32, "ωB97M-V": -0.31}], "agreement": {"margin": 0.05, "all methods": {"on_each_member's_sign": {"agree": 3, "disagree": 0}, "on_each_pair's_order": {"agree": 2, "disagree": 0, "too_close_to_tell": 1}}, "rev-vdW-DF2 against r²SCAN+rVV10": {"on_each_member's_sign": {"agree": 3, "disagree": 0}, "on_each_pair's_order": {"agree": 2, "disagree": 0, "too_close_to_tell": 1}, "mean_difference": 0.0233, "mean_absolute_difference_as_percent_of_the_mean_size": 10.3, "mean_absolute_difference_in_changes_between_members_as_percent_of_their_mean_size": 13.3}, "RPBE-D3 against r²SCAN+rVV10": {"on_each_member's_sign": {"agree": 3, "disagree": 0}, "on_each_pair's_order": {"agree": 2, "disagree": 0, "too_close_to_tell": 1}, "mean_difference": 0.0, "mean_absolute_difference_as_percent_of_the_mean_size": 0.0, "mean_absolute_difference_in_changes_between_members_as_percent_of_their_mean_size": 0.0}, "HSE06-D3 against r²SCAN+rVV10": {"on_each_member's_sign": {"agree": 3, "disagree": 0}, "on_each_pair's_order": {"agree": 2, "disagree": 0, "too_close_to_tell": 1}, "mean_difference": -0.0433, "mean_absolute_difference_as_percent_of_the_mean_size": 19.1, "mean_absolute_difference_in_changes_between_members_as_percent_of_their_mean_size": 6.7}, "ωB97M-V against r²SCAN+rVV10": {"on_each_member's_sign": {"agree": 3, "disagree": 0}, "on_each_pair's_order": {"agree": 2, "disagree": 0, "too_close_to_tell": 1}, "mean_difference": -0.0233, "mean_absolute_difference_as_percent_of_the_mean_size": 10.3, "mean_absolute_difference_in_changes_between_members_as_percent_of_their_mean_size": 6.7}}}]}